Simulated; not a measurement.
{"property": "cleavage with guests", "host": "RuAl", "host_structure": "B2", "plane": "(1 1 0)", "guest": "Cu on Ru sites", "coverage": "1.99 per nm², which is 1 in 4 of the plane's own cells", "series": ["The cleavage of B2 RuAl on (1 1 0), with guests on Ru sites, 1 in 4 cells", "The cleavage of B2 RuAl on (1 1 0), with Cu on Ru sites"], "definition": "The guests lie in an ordered sheet at the cut. The work of separation is the energy to part the crystal at a cut, per unit area, and so is the sum of the two new faces' energies. The rigid one moves the two sides apart with no atom relaxed, and the traction is its slope with the opening. The relaxed work's change for each guest is the guest's energy on the new face less that in the crystal, which is the segregation energy in Rice and Wang's theory of embrittlement. A negative one weakens the crystal. The number of guests is fixed, as in a fast fracture, and every cell is neutral. The relaxed work takes them from their lowest form in the crystal to their lowest on a face, and the rigid one parts the crystal as it has relaxed around them. The rigid values are those of one cut. The cut one layer further along, or one that leaves the guests on the other half, can be weaker. Other defects of the same atoms in the crystal, such as an interstitial guest beside a vacancy, weren't searched, and may be lower. The z axis is the plane's normal, so a slab's upper face is (1 1 0).", "method": "r²SCAN in VASP 6.6.1 (a patched build), on 56 sites that are 14.8 Å thick, in a cell of 7.30 × 7.30 Å at 71°, with about 12.5 Å of vacuum once they're apart. The learned potential PET-MAD ranked the plane's cuts, of which r²SCAN's lowest was taken, and searched the clean faces for a reconstruction in this cell. It then relaxed the guest from the faces' outermost Ru sites, and from each sort of Ru site in the crystal, in 22 relaxations. r²SCAN relaxed the lowest forms, and every value and structure here is DFT's. In the crystal the plane's lattice and the cell's lean were held, and its height relaxed on the coarser mesh, so the traction at no opening isn't quite zero. The guest was given no moment of its own in its relaxations. In the guest's relaxations, the host's own atoms were given moments only on a face whose clean form has some. Proposed forms in which a layer peels off were left out, since in a metastable crystal they begin another phase. So were clean faces on which the search's heat or hard shakes had put an atom on another element's site, or sunk one metal below another, which takes diffusion. The slab's middle, with 8 of its atoms, was held as in the crystal. The rest was relaxed on 12 k-points, and the energy is on 32 k-points, with Methfessel–Paxton smearing of 0.2 eV and, where its faces differ, a dipole correction. A relaxation had that only if the slab has a gap and its two vacuum levels differ by over 1 eV. The closed cell has the same points in the plane, and its cut was opened by lengthening its third vector, with fewer points along that as it opens, which can move the curve's tail by up to 3% of the work. All values are from plane waves to 600 eV and the PAW datasets Ru_sv_GW, Al and Cu_GW. Stresses were corrected for the basis's Pulay stress. Moments, parallel on each face, were tried on any d elements among the atoms that lose bonds. A magnetic state is given if it's over 4 meV lower, so where moments are just setting in, a traction can be too high by a few per cent of the peak. PBEsol, RPBE and r²SCAN+rVV10 repeated the key energies, and the traction at r²SCAN's peak, as single points on its structures, strained to their own lattices, but for r²SCAN+rVV10, which is on r²SCAN's. The other functionals had the starting moments of r²SCAN's magnetic states, and tried no others. Bader's charges are from critic2. Neighbours are listed out to 3.15 Å, or to 1.22 times the nearest one's distance if that is more, and gaps are those on the k-mesh. There is no spin–orbit coupling, zero-point motion or temperature.", "known_errors": "Values of this sort haven't been checked against measurements. In a few tests, a finer k-mesh, a thicker slab or single points in a second code, our DFT code, moved a guest's change in the relaxed work by about 0.01 eV, or under 1% of its cell's work. A harder search of 9 random cases moved none by over 0.01 eV. Those forms are included, but a face, or a guest on a site, may have a lower one too. The changes in the rigid work and the traction depend far more on the guest's form, and on how it lies to the cut: with N in AlN, two equally low forms give the first as 0.0 and −1.0 eV. ", "doubts": ["Some of these results are doubtful; see the notes after them."], "change_in_the_relaxed_work_eV_per_guest": {"r2SCAN": -0.46, "PBEsol": -0.55, "RPBE": -0.49, "r2SCAN+rVV10": -0.51}, "agreement_on_that_change": "The methods agree on the sign. They span 0.09 eV, or 18% of their mean size.", "change_in_the_relaxed_work_percent": {"r2SCAN": -3.0, "PBEsol": -3.5, "RPBE": -3.7, "r2SCAN+rVV10": -3.0}, "change_in_the_rigid_work_eV_per_guest": {"r2SCAN": -0.4, "PBEsol": -0.47, "RPBE": -0.44, "r2SCAN+rVV10": -0.44}, "change_in_the_peak_traction_percent": {"r2SCAN": -3.8, "PBEsol": -3.3, "RPBE": -3.7, "r2SCAN+rVV10": -3.7}, "agreement_on_the_traction's_change": "The methods agree on the sign. They span 0.5 percentage points, or 14% of their mean size.", "relaxed_work_of_separation_J_per_m2": {"with_guests": {"r2SCAN": 4.72, "PBEsol": 4.89, "RPBE": 3.97, "r2SCAN+rVV10": 5.27}, "clean": {"r2SCAN": 4.87, "PBEsol": 5.06, "RPBE": 4.12, "r2SCAN+rVV10": 5.44}}, "peak_traction_GPa": {"with_guests": {"r2SCAN": 34.0, "PBEsol": 33.7, "RPBE": 29.0, "r2SCAN+rVV10": 35.3}, "clean": {"r2SCAN": 35.3, "PBEsol": 34.9, "RPBE": 30.1, "r2SCAN+rVV10": 36.6}}, "cut": {"bonds_broken_in_the_cell": "16 Ru–Al of 2.58 Å, 8 Ru–Ru of 2.98 Å, 8 Al–Al of 2.98 Å", "outermost_atoms": "4 Ru + 4 Al on both faces", "gap_between_its_atomic_planes_ang": 2.11}, "perfect_crystal_r2SCAN": {"space_group": "Pm-3m (221)", "conventional_cell_to_which_the_indices_refer": {"a_ang": 2.981}, "atoms": [{"element": "Ru", "neighbours_ang": "8 Al at 2.582, 6 Ru at 2.981", "bader_charge_e": -2.05}, {"element": "Al", "neighbours_ang": "8 Ru at 2.582, 6 Al at 2.981", "bader_charge_e": 2.05}]}, "guest_in_the_crystal_r2SCAN": {"distance_from_the_cut's_middle_ang": 1.05, "neighbours_ang": "4 Al at 2.637, 4 Al at 2.651, 2 Ru at 2.908, 4 Ru at 2.922", "bader_charge_e": -0.67, "expansion_along_the_normal_ang": -0.01, "starts_on_the_coarser_mesh": [{"start": "one of the search's", "ended": "as the one given"}], "structure": {"cell_ang": [[5.962, -4.216, 0.0], [5.962, 4.216, 0.0], [0.0, -2.108, 14.749]], "atoms_ang": ["Ru 0.000 2.066 1.010", "Al -1.522 -0.001 1.100", "Ru 0.000 4.213 3.149", "Al -1.484 2.108 3.144", "Ru 0.000 6.324 5.258", "Al -1.478 4.217 5.274", "Ru 0.000 8.431 7.383", "Al -1.487 6.324 7.366", "Ru 0.000 10.542 9.492", "Al -1.483 8.432 9.496", "Ru 0.000 12.689 11.632", "Al -1.488 10.540 11.599", "Al -1.526 12.587 13.696", "Ru 2.981 2.107 1.056", "Al 1.522 -0.001 1.100", "Ru 2.971 4.216 3.181", "Al 1.484 2.108 3.144", "Ru 2.983 6.324 5.260", "Al 1.478 4.217 5.274", "Ru 2.983 8.431 7.382", "Al 1.487 6.324 7.366", "Ru 2.971 10.539 9.460", "Al 1.483 8.432 9.496", "Ru 2.981 12.648 11.586", "Al 1.488 10.540 11.599", "Ru 2.908 14.755 13.695", "Al 1.526 12.587 13.696", "Ru 5.962 2.146 1.012", "Al 4.474 -0.001 1.043", "Ru 5.962 4.216 3.162", "Al 4.478 2.107 3.146", "Ru 5.962 6.325 5.256", "Al 4.475 4.216 5.275", "Ru 5.962 8.430 7.386", "Al 4.484 6.322 7.367", "Ru 5.962 10.539 9.479", "Al 4.478 8.432 9.498", "Ru 5.962 12.609 11.630", "Al 4.439 10.540 11.542", "Ru 5.962 14.755 13.695", "Al 4.436 12.707 13.694", "Ru 8.942 2.107 1.056", "Al 7.450 -0.001 1.043", "Ru 8.953 4.216 3.181", "Al 7.445 2.107 3.146", "Ru 8.941 6.324 5.260", "Al 7.449 4.216 5.275", "Ru 8.941 8.431 7.382", "Al 7.440 6.322 7.367", "Ru 8.953 10.539 9.460", "Al 7.446 8.432 9.498", "Ru 8.942 12.648 11.586", "Al 7.484 10.540 11.542", "Ru 9.016 14.755 13.695", "Al 7.488 12.707 13.694", "Cu 0.000 14.755 13.695"]}}, "guest_on_a_face_r2SCAN": {"face": "upper", "height_over_the_host's_outermost_atom_ang": -0.11, "neighbours_ang": "2 Al at 2.563, 4 Al at 2.638, 2 Ru at 2.890, 2 Ru at 2.911", "bader_charge_e": -0.65, "moment_muB": 0.0, "work_function_eV": {"upper_face": 4.7, "lower_face": 4.79}, "moment_muB_per_cell": 1.52, "starts_on_the_coarser_mesh": [{"start": "one of the search's", "ended": "as the one given"}], "structure": {"cell_ang": [[5.962, -4.216, 0.0], [5.962, 4.216, 0.0], [0.0, 0.0, 25.1]], "atoms_ang": ["Ru 0.001 2.108 6.252", "Al -1.491 -0.001 6.296", "Ru 0.001 4.214 8.374", "Al -1.491 2.108 8.347", "Ru 0.001 6.323 10.456", "Al -1.488 4.216 10.469", "Ru 0.001 8.431 12.574", "Al -1.490 6.323 12.574", "Ru 0.001 10.539 14.692", "Al -1.482 8.429 14.685", "Ru 0.001 12.658 16.814", "Al -1.498 10.539 16.821", "Al -1.527 12.605 18.851", "Ru 2.982 2.108 6.252", "Al 1.492 -0.001 6.296", "Ru 2.981 4.215 8.375", "Al 1.492 2.108 8.347", "Ru 2.982 6.323 10.456", "Al 1.489 4.216 10.469", "Ru 2.981 8.431 12.574", "Al 1.491 6.323 12.574", "Ru 2.966 10.539 14.671", "Al 1.483 8.429 14.685", "Ru 2.981 12.647 16.755", "Al 1.499 10.539 16.821", "Ru 2.910 14.755 18.889", "Al 1.528 12.605 18.851", "Ru 5.962 2.108 6.249", "Al 4.471 0.000 6.296", "Ru 5.962 4.217 8.374", "Al 4.473 2.108 8.348", "Ru 5.962 6.323 10.451", "Al 4.473 4.215 10.469", "Ru 5.962 8.431 12.574", "Al 4.472 6.323 12.574", "Ru 5.962 10.539 14.706", "Al 4.480 8.434 14.685", "Ru 5.962 12.636 16.814", "Al 4.430 10.539 16.748", "Ru 5.962 14.755 18.914", "Al 4.435 12.689 18.851", "Ru 8.943 2.108 6.252", "Al 7.454 0.000 6.296", "Ru 8.943 4.215 8.375", "Al 7.452 2.108 8.348", "Ru 8.943 6.323 10.456", "Al 7.451 4.215 10.469", "Ru 8.943 8.431 12.574", "Al 7.453 6.323 12.574", "Ru 8.958 10.539 14.671", "Al 7.445 8.434 14.685", "Ru 8.943 12.647 16.755", "Al 7.495 10.539 16.748", "Ru 9.015 14.755 18.889", "Al 7.490 12.689 18.851", "Cu 0.001 14.755 18.803"]}}, "clean_slab_r2SCAN": {"work_function_eV": 4.8, "moment_muB_per_cell": 2.61, "largest_move_from_the_crystal's_sites_ang": 0.04}, "rigid_opening_with_guests_r2SCAN": {"columns": ["opening_ang", "energy_J_per_m2", "traction_GPa", "largest_moment_muB"], "rows": ["0 | 0.0 | -0.11 | –", "0.25 | 0.371 | 26.0 | –", "0.45 | 0.977 | 33.3 | –", "0.55 | 1.312 | 34.0 | 0.22", "0.65 | 1.649 | 33.5 | 0.27", "0.9 | 2.431 | 28.7 | 0.33", "1.4 | 3.546 | 16.5 | 0.37", "2.2 | 4.367 | 5.76 | 0.36", "apart | 4.749 | – | 0.37"]}, "rigid_opening_clean_r2SCAN": {"columns": ["opening_ang", "energy_J_per_m2", "traction_GPa", "largest_moment_muB"], "rows": ["0 | 0.0 | 0.04 | –", "0.25 | 0.389 | 27.1 | –", "0.45 | 1.019 | 34.6 | –", "0.53 | 1.299 | 35.3 | –", "0.65 | 1.712 | 34.2 | 0.27", "0.9 | 2.511 | 29.4 | 0.34", "1.4 | 3.653 | 16.9 | 0.35", "2.2 | 4.492 | 5.88 | 0.33", "apart | 4.876 | – | 0.32"]}, "notes_on_the_results": {"doubts": ["From either of two starts, a single point for PBEsol's value kept under half the moments of the state that it repeats, so it may be another magnetic state's.", "From either of two starts, a single point for RPBE's value kept under half the moments of the state that it repeats, so it may be another magnetic state's.", "r²SCAN gave the host's atoms at the faces moments of up to 0.37 μB, though the crystal isn't a magnet. It tends to overstate metals' magnetism."]}, "run_times": ["r²SCAN relaxation of the crystal, in VASP (2 atoms): 242 s on 16 vCPUs (AMD EPYC).", "a search of cuts and their faces on the learned potential PET-MAD (14 atoms): 96 s on 16 vCPUs (AMD EPYC).", "r²SCAN relaxation of a slab, in VASP, 2 runs (14 atoms): 678 to 755 s each on 16 vCPUs (AMD EPYC, Intel Xeon).", "r²SCAN relaxation of a slab, from a shake, in VASP (14 atoms): 1,520 s on 16 vCPUs (AMD EPYC).", "a search of faces in a wider cell on the learned potential PET-MAD (56 atoms): 302 s on 16 vCPUs (AMD EPYC).", "r²SCAN relaxation of a slab, in VASP, 2 runs (56 atoms): 4,438 to 5,438 s each on 32 vCPUs (AMD EPYC, Intel Xeon).", "r²SCAN relaxation of a slab, from a shake, in VASP (56 atoms): 13,866 s on 32 vCPUs (AMD EPYC).", "a search of a guest's sites on the learned potential PET-MAD (56 atoms): 77 s on 16 vCPUs (AMD EPYC).", "r²SCAN single point of the closed cell, in VASP, 3 runs (56 atoms): 1,090 to 2,329 s each on 32 vCPUs (AMD EPYC, Intel Xeon).", "r²SCAN single point of a slab, in VASP, 6 runs (56 atoms): 4,129 to 12,642 s each on 32 vCPUs (AMD EPYC, Intel Xeon).", "r²SCAN single point of a partly opened cut, in VASP, 14 runs (56 atoms): 2,620 to 9,439 s each on 32 vCPUs (AMD EPYC, Intel Xeon).", "PBEsol relaxation of the crystal, in VASP (2 atoms): 28 s on 16 vCPUs (AMD EPYC).", "PBEsol single point of the closed cell, in VASP, 2 runs (56 atoms): 920 to 1,256 s each on 32 vCPUs (AMD EPYC, Intel Xeon).", "PBEsol single point of a slab, in VASP, 8 runs (56 atoms): 2,849 to 6,327 s each on 32 vCPUs (AMD EPYC, Intel Xeon).", "PBEsol single point of a partly opened cut, in VASP, 3 runs (56 atoms): 1,486 to 4,985 s each on 32 vCPUs (AMD EPYC, Intel Xeon).", "RPBE relaxation of the crystal, in VASP (2 atoms): 31 s on 16 vCPUs (AMD EPYC).", "RPBE single point of the closed cell, in VASP, 2 runs (56 atoms): 760 to 1,334 s each on 32 vCPUs (AMD EPYC, Intel Xeon).", "RPBE single point of a slab, in VASP, 8 runs (56 atoms): 4,161 to 8,494 s each on 32 vCPUs (AMD EPYC, Intel Xeon).", "RPBE single point of a partly opened cut, in VASP, 3 runs (56 atoms): 1,496 to 7,062 s each on 32 vCPUs (AMD EPYC, Intel Xeon).", "r²SCAN+rVV10 single point of the closed cell, in VASP, 2 runs (56 atoms): 1,811 to 1,974 s each on 32 vCPUs (Intel Xeon).", "r²SCAN+rVV10 single point of a slab, in VASP, 6 runs (56 atoms): 3,779 to 11,611 s each on 32 vCPUs (AMD EPYC, Intel Xeon).", "r²SCAN+rVV10 single point of a partly opened cut, in VASP, 2 runs (56 atoms): 1,692 to 4,108 s each on 32 vCPUs (AMD EPYC, Intel Xeon).", "r²SCAN relaxation of the crystal with its guest, in VASP (56 atoms): 3,517 s on 32 vCPUs (AMD EPYC)."]}